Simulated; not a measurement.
{"material": "Fm-3m CoSi₂(111) on I-42d CuAlSe₂(101)", "family": "metals on semiconductors and insulators", "design": {"substrate": "CuAlSe2", "film": "CoSi2", "fit": 1}, "method": "One abrupt interface between two stoichiometric slabs in vacuum, at 0 K, with the film strained to the substrate. Indices are on the axes of each space group's standard setting. Each crystal was relaxed beforehand in r²SCAN+rVV10 in VASP. The learned potential PET-MAD ranked its faces and endings, and with D3 chose the arrangement, and but for magnetic metals and some other magnets set the film's thinning and inner displacements and each slab's far face, which DFT holds as they are. r²SCAN+rVV10 in our DFT code (PAW, 480 eV, dipole correction) relaxed up to 6 Å on each side of the interface, and the same atoms of each slab alone, for up to three pairs of endings. The values are those of the pair with the highest work of separation less the cost of its two cuts, which is the potential's less what the bare slabs gain in DFT. Band edges are those of the unstrained bulk crystals in HSE06, plus any spin–orbit shift from r²SCAN in VASP, lined up by the atoms' potentials in each slab's middle, and followed to the interface along any field there.", "check_against_measurements": {"summary": "The barriers were compared with published measurements on 249 pairs, whatever face was measured and with a pair's two barriers related by its measured gap, and were 0.45 eV off for electrons and 0.53 for holes (root mean square), with the largest misses on wide gaps. Their differences between two substrates under one metal beat predicting none, though for electrons only narrowly without the gaps of over 5 eV, but those between two metals on one substrate didn't: they were 0.44 eV off against 0.38, though 70% of those measured at 0.2 eV or more had the right sign. The works were compared with those of 62 pairs, mostly from liquid drops on ceramics or glass and then raised by 28% (the median by which the solid metals' calculated surface energies exceed their liquids' measured surface tensions), and were 0.76 J/m² too high on average, most of all on nitrides, SiC and diamond, and their differences were worse than predicting none (1.04 against 0.54 J/m²). The dipole is unchecked. Where two metals' barriers were calculated to differ by 0.65 eV or more, the measured difference was typically a third of that, so a ranking of metals is the calculation's, and may not hold in real contacts. The 25 electron barriers that were calculated at 0.6 eV or less, with 1.5 eV or more for holes, were 0.5 eV too low on average. About a fifth of the library was added after this comparison: most of its magnets, ordered alloys and semimetals, every crystal of over 24 atoms, and those with Pr, Nd or a noble gas. Eleven electron barriers with those metals, seven of them Cr's, were then 0.77 eV off, or 0.43 without Cr on BN, which was 2.2 eV too low. Three more were stopped unfinished.", "properties": {"electron barrier": {"bar": "missed, with an error in a change of substrate of 0.63 eV, against a bar of 0.40 and 1.31 for predicting no change", "least_change_taken_as_resolved": "0.65 eV"}, "hole barrier": {"bar": "missed, with an error in a change of substrate of 0.80 eV, against a bar of 0.40 and 1.71 for predicting no change", "least_change_taken_as_resolved": "0.8 eV"}}, "failed": {"a barrier's change between two metals on one substrate": "an error of 0.44 eV, against a bar of 0.40 and 0.38 for predicting no change", "work of separation": "an error in a change of 1.04 J/m², against a bar of 0.45 and 0.54 for predicting no change"}}, "known_limit": "Against measurements of liquid metals on crystals with a gap, this method's works of separation did worse than predicting no change. They are those of ideal, clean faces, and can be many times the measured ones, above all on diamond, SiC and nitrides. Our DFT code often warns that a k-mesh, which is shifted off Γ, lacks the crystal's symmetry. For 107 bulk crystals with that warning, the HSE06 gaps were within 0.1 eV of VASP's. Its effect on the slabs is untested.", "warnings": ["Nothing tests how far the two crystals would react in time, or whether this interface could be grown. Other faces, endings or oxygen contents can give very different values."], "caution": "Some of these results are doubtful; see the notes after them.", "substrate": {"formula": "CuAlSe2", "space_group": "I-42d", "lattice_lengths_A": [5.575, 5.575, 11.013], "face": "(101)", "cells_in_the_ending": 1, "outer_planes_before_relaxing": "Cu, Se at 0.6 Å, Cu at 1.2 Å, Se at 1.9 Å", "on_the_relaxed_bare_face": "each element's outermost atom lies at a depth of 0.0 Å for Se, 0.7 Å for Cu and 2.1 Å for Al", "hse06_gap_eV": 2.31, "r2scan_rvv10_gap_without_spin_orbit_coupling_eV": 1.52, "spin_orbit_coupling_included": true, "bare_ionisation_energy_eV": 5.85, "bare_electron_affinity_eV": 3.54}, "film": {"formula": "CoSi2", "space_group": "Fm-3m", "lattice_lengths_A": [5.308, 5.308, 5.308], "face": "(111)", "cells_in_the_ending": 1, "outer_planes_before_relaxing": "Si, Co at 0.8 Å, Si at 1.5 Å", "on_the_relaxed_bare_face": "each element's outermost atom lies at a depth of 0.0 Å for Si and 0.6 Å for Co", "note": "The lattice lengths are the unstrained crystal's, and the bare levels the strained film's.", "bare_work_function_eV": 5.14}, "fit": "8 cells of CoSi₂(111) on 3 of CuAlSe₂(101), with [1-21] along [11-1], in 103.2 Å² and 216 atoms; the film is strained by +4.2% and +1.5% in the plane and −1.6% along its normal", "values": {"electron_barrier_eV": 1.1, "hole_barrier_eV": 1.21, "work_of_separation_J_per_m2": 1.22, "shortest_distance_across_A": 2.25, "interface_dipole_eV": 0.5}, "standard_errors": {}, "definitions": {"electron_barrier_eV": "The substrate's conduction edge less the Fermi level.", "hole_barrier_eV": "The Fermi level less the substrate's valence edge.", "work_of_separation_J_per_m2": "The energy to part the interface into two relaxed slabs, with the film still strained.", "shortest_distance_across_A": "The shortest distance between an atom of the substrate and one of the film.", "interface_dipole_eV": "How far joining raises the film's levels against the substrate's, from where a common vacuum level puts them."}, "search": ["the learned potential PET-MAD, with D3's dispersion, relaxed 32 placings of 2 pairs of endings, and has a work of separation of 1.20 J/m² for this one", "CuAlSe₂ ends, before relaxing and in one cell of its face, in Cu, Se at 0.6 Å, Cu at 1.2 Å, Se at 1.9 Å", "CoSi₂ ends, before relaxing and in one cell of its face, in Si, Co at 0.8 Å, Si at 1.5 Å"], "other_endings": ["in the same DFT with CuAlSe₂ ending in Se, Al at 0.6 Å, Se at 1.2 Å, Al at 1.9 Å, which ranks 0.34 J/m² behind: electron barrier 1.22 eV, hole barrier 1.09 eV, dipole +0.17 eV and work of separation 0.88 J/m², with a bare ionisation energy of 6.06 eV for CuAlSe₂ and Si–Se nearest across (its joined cell's furthest atom, of Se, moved 0.76 Å)"], "bonding": "shortest distance across 2.25 Å (Si–Cu, the film's atom first); contacts within 1.17 times their covalent radii and 0.7 Å of both atoms' shortest: Si–Cu 7.7 per nm² at 2.25–2.64 Å, Co–Cu 5.8 per nm² at 2.33–2.62 Å, Si–Se 2.9 per nm² at 2.34–2.49 Å, Co–Se 1.9 per nm² at 2.47–2.50 Å", "structure": {"cell_A": [[-2.788, 6.172, 0.0], [-13.938, -6.172, 0.0], [0.0, 0.0, 50.4]], "symbols": "Se Al Se Al Se Cu Se Cu Se Al Se Al Se Cu Se Cu Se Al Se Al Se Cu Se Cu Se Al Se Al Se Cu Se Cu Se Al Se Al Se Cu Se Cu Se Al Se Al Se Cu Se Cu Se Al Se Al Se Cu Se Cu Se Al Se Al Se Cu Se Cu Se Al Se Al Se Cu Se Cu Se Al Se Al Se Cu Se Cu Se Al Se Al Se Cu Se Cu Se Al Se Al Se Cu Se Cu Se Al Se Al Se Cu Se Cu Se Al Se Al Se Cu Se Cu Se Al Se Al Se Cu Se Cu Si Co Si Si Co Si Si Co Si Si Co Si Si Co Si Si Co Si Si Co Si Si Co Si Si Co Si Si Co Si Si Co Si Si Co Si Si Co Si Si Co Si Si Co Si Si Co Si Si Co Si Si Co Si Si Co Si Si Co Si Si Co Si Si Co Si Si Co Si Si Co Si Si Co Si Si Co Si Si Co Si Si Co Si Si Co Si Si Co Si Si Co Si Si Co Si", "substrate_atoms": 120, "positions_from_the_learned_potential_A": [[-4.17, -0.84, 7.44], [-8.81, 0.84, 8.69], [-9.8, 2.93, 8.4], [-5.57, -1.52, 9.19], [-6.87, 0.42, 9.94], [-5.4, 2.3, 10.38], [-6.98, 4.07, 11.1], [-2.83, -0.21, 11.67], [-9.75, 1.68, 12.37], [-8.36, 3.53, 12.97], [-4.17, 5.39, 13.59], [-5.58, 1.07, 14.21], [-6.97, 2.93, 14.82], [-5.58, 4.79, 15.45], [-9.77, 0.47, 16.07], [-8.36, 2.33, 16.7], [-4.18, 4.2, 17.33], [-5.58, -0.12, 17.94], [-6.96, 1.73, 18.56], [-5.58, 3.59, 19.18], [-4.18, -0.73, 19.8], [-8.36, 1.14, 20.43], [-9.77, 2.99, 21.05], [-5.58, -1.32, 21.67], [-6.97, 0.54, 22.3], [-5.58, 2.39, 22.91], [-6.96, 4.25, 23.54], [-2.79, -0.06, 24.16], [-9.76, 1.79, 24.77], [-8.36, 3.65, 25.4], [-4.19, 5.51, 26.02], [-5.56, 1.18, 26.64], [-6.94, 3.07, 27.2], [-2.81, -1.21, 27.86], [-9.74, 0.52, 28.67], [-8.34, 2.45, 29.03], [-4.04, 4.57, 29.61], [-10.18, -0.58, 30.9], [-6.61, 2.06, 30.59], [-5.93, 4.42, 31.11], [-15.32, -0.84, 7.44], [-3.23, 0.84, 8.69], [-4.22, 2.93, 8.4], [-2.78, 4.65, 9.19], [-1.29, 0.42, 9.94], [-13.76, -3.87, 10.38], [-15.34, -2.1, 11.1], [-13.98, -0.21, 11.67], [-4.17, 1.68, 12.37], [-2.79, 3.53, 12.97], [-12.53, -0.78, 13.59], [-13.94, -5.1, 14.21], [-1.39, 2.93, 14.82], [-13.94, -1.38, 15.45], [-4.19, 0.47, 16.07], [-2.79, 2.33, 16.7], [-12.54, -1.98, 17.33], [-2.79, 6.05, 17.94], [-1.38, 1.73, 18.56], [-13.94, -2.58, 19.18], [-15.33, -0.73, 19.8], [-2.79, 1.14, 20.43], [-4.19, 2.99, 21.05], [-2.79, 4.85, 21.67], [-1.39, 0.54, 22.3], [-13.94, -3.78, 22.91], [-15.32, -1.92, 23.54], [-13.94, -0.06, 24.16], [-4.18, 1.79, 24.77], [-2.79, 3.65, 25.4], [-12.56, -0.66, 26.02], [-13.88, -5.03, 26.71], [-15.29, -3.14, 27.26], [-13.93, -1.26, 27.88], [-4.24, 0.58, 28.56], [-2.93, 2.56, 28.99], [-12.38, -1.77, 29.64], [-5.27, -0.06, 30.82], [-1.76, 1.8, 30.93], [-14.01, -2.62, 31.15], [-9.74, -0.84, 7.44], [-14.38, 0.84, 8.69], [-12.59, -3.24, 8.4], [-11.14, -1.52, 9.19], [-12.44, 0.42, 9.94], [-10.98, 2.3, 10.38], [-9.77, -2.1, 11.1], [-8.4, -0.21, 11.67], [-12.54, -4.49, 12.37], [-11.15, -2.64, 12.97], [-6.96, -0.78, 13.59], [-11.15, 1.07, 14.21], [-9.76, -3.25, 14.82], [-8.36, -1.38, 15.45], [-15.34, 0.47, 16.07], [-11.15, -3.84, 16.7], [-6.97, -1.98, 17.33], [-11.15, -0.12, 17.94], [-12.53, 1.73, 18.56], [-8.36, -2.58, 19.18], [-9.76, -0.73, 19.8], [-13.94, 1.14, 20.43], [-12.56, -3.18, 21.05], [-11.15, -1.32, 21.67], [-12.54, 0.54, 22.3], [-11.15, 2.39, 22.91], [-9.75, -1.92, 23.54], [-8.36, -0.06, 24.16], [-12.54, -4.38, 24.77], [-11.15, -2.52, 25.4], [-6.98, -0.66, 26.02], [-11.07, 1.13, 26.71], [-9.72, -3.17, 27.26], [-8.36, -1.28, 27.88], [-15.36, 0.51, 28.67], [-11.2, -3.75, 29.06], [-6.83, -1.81, 29.67], [-15.81, -0.45, 30.96], [-12.6, 1.76, 30.91], [-8.46, -2.48, 31.31], [-11.72, -0.9, 42.96], [-12.65, 1.15, 42.37], [-10.44, 0.88, 41.66], [-12.65, 1.16, 40.09], [-10.44, 0.89, 39.36], [-11.72, -0.93, 38.65], [-10.45, 0.89, 37.07], [-11.71, -0.92, 36.33], [-12.65, 1.1, 35.59], [-11.73, -0.9, 34.06], [-12.68, 1.07, 33.23], [-10.37, 0.86, 32.77], [-8.24, 0.64, 42.96], [-9.17, 2.69, 42.37], [-6.96, 2.42, 41.66], [-9.17, 2.71, 40.09], [-6.96, 2.44, 39.36], [-8.24, 0.62, 38.65], [-6.95, 2.41, 37.08], [-8.23, 0.61, 36.34], [-9.16, 2.66, 35.69], [-8.24, 0.61, 34.08], [-9.23, 2.69, 33.45], [-7.01, 2.44, 32.86], [-8.59, -3.22, 42.96], [-9.52, -1.17, 42.37], [-7.31, -1.44, 41.66], [-9.52, -1.15, 40.09], [-7.31, -1.42, 39.36], [-8.58, -3.24, 38.65], [-7.33, -1.43, 37.07], [-8.61, -3.25, 36.34], [-9.51, -1.2, 35.59], [-8.64, -3.26, 34.08], [-9.51, -1.21, 33.22], [-7.24, -1.42, 32.88], [-4.75, 2.18, 42.96], [-5.68, 4.23, 42.37], [-3.48, 3.96, 41.66], [-5.69, 4.25, 40.09], [-3.47, 3.98, 39.36], [-4.75, 2.16, 38.65], [-3.47, 3.98, 37.07], [-4.73, 2.14, 36.35], [-5.67, 4.2, 35.72], [-4.72, 2.13, 34.05], [-5.66, 4.19, 33.5], [-3.53, 4.0, 32.82], [-5.1, -1.67, 42.96], [-6.03, 0.38, 42.37], [-3.82, 0.1, 41.66], [-6.03, 0.39, 40.09], [-3.82, 0.12, 39.36], [-5.1, -1.7, 38.65], [-3.81, 0.12, 37.07], [-5.11, -1.71, 36.39], [-6.02, 0.34, 35.66], [-5.09, -1.67, 34.14], [-6.0, 0.34, 33.38], [-3.82, -0.04, 32.67], [-15.21, -2.44, 42.96], [-16.14, -0.4, 42.37], [-13.93, -0.67, 41.66], [-16.14, -0.38, 40.09], [-13.93, -0.65, 39.36], [-15.2, -2.47, 38.65], [-13.92, -0.67, 37.06], [-15.21, -2.49, 36.36], [-16.13, -0.43, 35.63], [-15.2, -2.49, 34.1], [-16.15, -0.43, 33.33], [-13.99, -0.77, 32.7], [-1.62, -0.13, 42.96], [-2.55, 1.92, 42.37], [-14.28, -4.52, 41.66], [-2.55, 1.93, 40.09], [-14.28, -4.51, 39.36], [-1.61, -0.15, 38.65], [-14.26, -4.51, 37.07], [-1.61, -0.13, 36.35], [-2.55, 1.89, 35.58], [-1.64, -0.11, 34.08], [-2.55, 1.91, 33.21], [-14.14, -4.56, 32.8], [-12.07, -4.76, 42.96], [-13.0, -2.71, 42.37], [-10.79, -2.98, 41.66], [-13.0, -2.7, 40.09], [-10.79, -2.96, 39.36], [-12.07, -4.78, 38.65], [-10.8, -2.96, 37.07], [-12.05, -4.8, 36.36], [-12.99, -2.75, 35.65], [-12.02, -4.81, 34.1], [-12.96, -2.76, 33.39], [-10.82, -2.97, 32.73]], "relaxed_positions_A": [[-4.17, -0.84, 7.44], [-8.81, 0.84, 8.69], [-9.8, 2.93, 8.4], [-5.57, -1.52, 9.19], [-6.87, 0.42, 9.94], [-5.4, 2.3, 10.38], [-6.98, 4.07, 11.1], [-2.83, -0.21, 11.67], [-9.75, 1.68, 12.37], [-8.36, 3.53, 12.97], [-4.17, 5.39, 13.59], [-5.58, 1.07, 14.21], [-6.97, 2.93, 14.82], [-5.58, 4.79, 15.45], [-9.77, 0.47, 16.07], [-8.36, 2.33, 16.7], [-4.18, 4.2, 17.33], [-5.58, -0.12, 17.94], [-6.96, 1.73, 18.56], [-5.58, 3.59, 19.18], [-4.18, -0.73, 19.8], [-8.36, 1.14, 20.43], [-9.77, 2.99, 21.05], [-5.58, -1.32, 21.67], [-6.97, 0.54, 22.3], [-5.58, 2.39, 22.91], [-6.96, 4.25, 23.54], [-2.79, -0.06, 24.16], [-9.76, 1.79, 24.77], [-8.36, 3.65, 25.4], [-4.19, 5.51, 26.02], [-5.55, 1.17, 26.67], [-6.95, 3.05, 27.19], [-2.83, -1.24, 27.84], [-9.75, 0.53, 28.7], [-8.36, 2.46, 29.05], [-3.96, 4.57, 29.5], [-9.84, -0.45, 30.98], [-6.64, 2.1, 30.62], [-5.46, 4.27, 31.25], [-15.32, -0.84, 7.44], [-3.23, 0.84, 8.69], [-4.22, 2.93, 8.4], [-2.78, 4.65, 9.19], [-1.29, 0.42, 9.94], [-13.76, -3.87, 10.38], [-15.34, -2.1, 11.1], [-13.98, -0.21, 11.67], [-4.17, 1.68, 12.37], [-2.79, 3.53, 12.97], [-12.53, -0.78, 13.59], [-13.94, -5.1, 14.21], [-1.39, 2.93, 14.82], [-13.94, -1.38, 15.45], [-4.19, 0.47, 16.07], [-2.79, 2.33, 16.7], [-12.54, -1.98, 17.33], [-2.79, 6.05, 17.94], [-1.38, 1.73, 18.56], [-13.94, -2.58, 19.18], [-15.33, -0.73, 19.8], [-2.79, 1.14, 20.43], [-4.19, 2.99, 21.05], [-2.79, 4.85, 21.67], [-1.39, 0.54, 22.3], [-13.94, -3.78, 22.91], [-15.32, -1.92, 23.54], [-13.94, -0.06, 24.16], [-4.18, 1.79, 24.77], [-2.79, 3.65, 25.4], [-12.56, -0.66, 26.02], [-13.88, -5.04, 26.7], [-15.3, -3.16, 27.23], [-13.95, -1.27, 27.87], [-4.25, 0.55, 28.59], [-2.91, 2.51, 28.98], [-12.41, -1.73, 29.62], [-5.29, 0.06, 30.91], [-1.71, 1.84, 30.93], [-13.93, -2.63, 31.2], [-9.74, -0.84, 7.44], [-14.38, 0.84, 8.69], [-12.59, -3.24, 8.4], [-11.14, -1.52, 9.19], [-12.44, 0.42, 9.94], [-10.98, 2.3, 10.38], [-9.77, -2.1, 11.1], [-8.4, -0.21, 11.67], [-12.54, -4.49, 12.37], [-11.15, -2.64, 12.97], [-6.96, -0.78, 13.59], [-11.15, 1.07, 14.21], [-9.76, -3.25, 14.82], [-8.36, -1.38, 15.45], [-15.34, 0.47, 16.07], [-11.15, -3.84, 16.7], [-6.97, -1.98, 17.33], [-11.15, -0.12, 17.94], [-12.53, 1.73, 18.56], [-8.36, -2.58, 19.18], [-9.76, -0.73, 19.8], [-13.94, 1.14, 20.43], [-12.56, -3.18, 21.05], [-11.15, -1.32, 21.67], [-12.54, 0.54, 22.3], [-11.15, 2.39, 22.91], [-9.75, -1.92, 23.54], [-8.36, -0.06, 24.16], [-12.54, -4.38, 24.77], [-11.15, -2.52, 25.4], [-6.98, -0.66, 26.02], [-11.1, 1.15, 26.71], [-9.73, -3.15, 27.27], [-8.36, -1.27, 27.88], [-15.35, 0.53, 28.67], [-11.22, -3.71, 29.08], [-6.84, -1.78, 29.66], [-15.65, -0.35, 31.02], [-12.64, 1.81, 30.95], [-8.38, -2.52, 31.35], [-11.72, -0.89, 43.03], [-12.65, 1.16, 42.44], [-10.44, 0.89, 41.74], [-12.65, 1.17, 40.16], [-10.44, 0.9, 39.43], [-11.72, -0.92, 38.72], [-10.43, 0.88, 37.12], [-11.7, -0.92, 36.41], [-12.64, 1.09, 35.67], [-11.71, -0.91, 34.13], [-12.66, 1.06, 33.33], [-10.36, 0.87, 32.84], [-8.24, 0.65, 43.03], [-9.17, 2.7, 42.44], [-6.96, 2.43, 41.74], [-9.17, 2.72, 40.16], [-6.96, 2.45, 39.43], [-8.23, 0.63, 38.72], [-6.95, 2.4, 37.14], [-8.22, 0.59, 36.42], [-9.16, 2.65, 35.74], [-8.22, 0.62, 34.14], [-9.22, 2.69, 33.49], [-7.01, 2.42, 32.91], [-8.59, -3.21, 43.03], [-9.52, -1.16, 42.44], [-7.31, -1.43, 41.74], [-9.52, -1.14, 40.16], [-7.3, -1.41, 39.43], [-8.58, -3.23, 38.72], [-7.32, -1.45, 37.12], [-8.61, -3.26, 36.43], [-9.51, -1.21, 35.66], [-8.63, -3.25, 34.16], [-9.5, -1.21, 33.31], [-7.22, -1.42, 32.94], [-4.75, 2.19, 43.03], [-5.68, 4.24, 42.44], [-3.47, 3.97, 41.74], [-5.68, 4.26, 40.16], [-3.47, 3.99, 39.43], [-4.75, 2.17, 38.72], [-3.47, 3.98, 37.12], [-4.72, 2.13, 36.43], [-5.67, 4.18, 35.8], [-4.7, 2.13, 34.13], [-5.68, 4.18, 33.58], [-3.54, 3.97, 32.86], [-5.1, -1.66, 43.03], [-6.03, 0.39, 42.44], [-3.82, 0.12, 41.74], [-6.03, 0.4, 40.16], [-3.82, 0.13, 39.43], [-5.1, -1.69, 38.72], [-3.81, 0.1, 37.13], [-5.1, -1.72, 36.47], [-6.01, 0.33, 35.71], [-5.08, -1.7, 34.2], [-5.98, 0.34, 33.43], [-3.82, -0.05, 32.74], [-15.21, -2.43, 43.03], [-16.14, -0.39, 42.44], [-13.93, -0.66, 41.74], [-16.14, -0.37, 40.16], [-13.93, -0.64, 39.43], [-15.2, -2.46, 38.72], [-13.92, -0.68, 37.12], [-15.21, -2.49, 36.43], [-16.12, -0.44, 35.68], [-15.19, -2.5, 34.16], [-16.12, -0.45, 33.37], [-13.95, -0.79, 32.79], [-1.62, -0.12, 43.03], [-2.55, 1.93, 42.44], [-14.28, -4.51, 41.74], [-2.55, 1.94, 40.16], [-14.27, -4.5, 39.43], [-1.61, -0.14, 38.72], [-14.26, -4.51, 37.12], [-1.6, -0.14, 36.42], [-2.54, 1.87, 35.64], [-1.61, -0.14, 34.14], [-2.53, 1.89, 33.27], [-14.14, -4.56, 32.85], [-12.07, -4.75, 43.03], [-13.0, -2.7, 42.44], [-10.79, -2.97, 41.74], [-13.0, -2.68, 40.16], [-10.79, -2.95, 39.43], [-12.07, -4.77, 38.72], [-10.8, -2.97, 37.12], [-12.05, -4.81, 36.44], [-12.98, -2.75, 35.72], [-12.02, -4.81, 34.17], [-12.95, -2.76, 33.46], [-10.8, -2.99, 32.8]], "largest_force_eV_per_A": 0.039}, "notes_on_the_results": {"warnings": ["The joined cell has rearranged, moving an atom of Cu in CuAlSe₂ by 1.5 Å, and another search could end elsewhere.", "The crystals have begun to react or mix, and the values include that. These atoms have lost at least half of their shortest bonds to their own crystal, and are bonded to the other: 1 Cu of CuAlSe₂ (from Se to Si)."]}, "run_times": ["structure search with the learned potential PET-MAD and D3 (216 atoms): 656 s on 16 vCPUs (AMD EPYC).", "r²SCAN+rVV10 potentials and edges of a bulk crystal in our DFT code (8 atoms): 7 s on 16 vCPUs (AMD EPYC).", "HSE06 band edges of a bulk crystal in our DFT code (8 atoms): 10 s on 16 vCPUs (AMD EPYC).", "r²SCAN+rVV10 relaxation of a slab in our DFT code, 5 runs (96 to 216 atoms): 126 to 1,840 s each on 16 vCPUs (AMD EPYC, Intel Xeon).", "r²SCAN+rVV10 single point of a slab in our DFT code, 5 runs (96 to 216 atoms): 177 to 627 s each on 16 vCPUs (AMD EPYC, Intel Xeon)."]}